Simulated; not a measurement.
{"material": "Pna2₁ MgGeN₂(010) on P6₃/mmc MoSe₂(0001)", "family": "junctions of semiconductors and insulators", "design": {"substrate": "MoSe2", "film": "MgGeN2", "fit": 1}, "method": "One abrupt interface between two stoichiometric slabs in vacuum, at 0 K, with the film strained to the substrate. Indices are on the axes of each space group's standard setting. Each crystal was relaxed beforehand in r²SCAN+rVV10 in VASP. The learned potential PET-MAD ranked its faces and endings, and with D3 chose the arrangement, and but for magnetic metals and some other magnets set the film's thinning and inner displacements and each slab's far face, which DFT holds as they are. r²SCAN+rVV10 in our DFT code (PAW, 480 eV, dipole correction) relaxed up to 6 Å on each side of the interface, and the same atoms of each slab alone, for up to three pairs of endings. The values are those of the pair with the highest work of separation less the cost of its two cuts, which is the potential's less what the bare slabs gain in DFT. Band edges are those of the unstrained bulk crystals in HSE06, plus any spin–orbit shift from r²SCAN in VASP, lined up by the atoms' potentials in each slab's middle, and followed to the interface along any field there.", "check_against_measurements": {"summary": "The valence offsets were compared with published measurements on 103 pairs, whatever face was measured, and the conduction offsets on 40, many of them derived from measured gaps. They were 0.91 and 0.93 eV off (root mean square). Half of the valence offsets were within 0.38 eV, but 19 missed by over 1 eV, and the worst by 3.9 eV. Sorted afterwards, those with a face that is said to be made neutral by a partly filled plane, or with a warning of a field, did no better than predicting no change, and those with a gap of over 6 eV were about 1.2 eV off. The work and the dipole are unchecked. About a fifth of the library was added after this comparison: most of its magnets, ordered alloys and semimetals, every crystal of over 24 atoms, and those with Pr, Nd or a noble gas.", "properties": {"valence offset": {"bar": "missed, with a mean error in a change of 0.92 eV, against a bar of 0.35 and 1.76 for predicting no change", "least_change_taken_as_resolved": "0.95 eV"}, "conduction offset": {"bar": "missed, with a mean error in a change of 0.70 eV, against a bar of 0.35 and 1.42 for predicting no change", "least_change_taken_as_resolved": "0.95 eV"}}}, "warnings": ["Nothing tests how far the two crystals would react in time, or whether this interface could be grown. Other faces, endings or oxygen contents can give very different values."], "substrate": {"formula": "MoSe2", "space_group": "P6_3/mmc", "lattice_lengths_A": [3.31, 3.31, 13.126], "face": "(0001)", "cells_in_the_ending": 1, "outer_planes_before_relaxing": "Se, Mo at 1.7 Å", "on_the_relaxed_bare_face": "each element's outermost atom lies at a depth of 0.0 Å for Se and 1.7 Å for Mo", "hse06_gap_eV": 1.4, "r2scan_rvv10_gap_without_spin_orbit_coupling_eV": 1.0, "spin_orbit_coupling_included": true, "bare_ionisation_energy_eV": 5.4, "bare_electron_affinity_eV": 4.0}, "film": {"formula": "MgGeN2", "space_group": "Pna2_1", "lattice_lengths_A": [5.491, 6.593, 5.162], "face": "(010)", "cells_in_the_ending": 1, "outer_planes_before_relaxing": "MgGeN₂, MgGeN₂ at 1.8 Å", "on_the_relaxed_bare_face": "each element's outermost atom lies at a depth of 0.0 Å for N, 0.1 Å for Mg and 0.4 Å for Ge", "note": "The lattice lengths are the unstrained crystal's, and the bare levels the strained film's.", "hse06_gap_eV": 4.17, "r2scan_rvv10_gap_without_spin_orbit_coupling_eV": 3.33, "spin_orbit_coupling_included": true, "bare_ionisation_energy_eV": 6.52, "bare_electron_affinity_eV": 2.35}, "fit": "2 cells of MgGeN₂(010) on 6 of MoSe₂(0001), with [100] along [1-100], in 56.9 Å² and 168 atoms; the film is strained by +4.4% and −3.8% in the plane and −0.2% along its normal", "values": {"valence_offset_eV": -1.19, "conduction_offset_eV": 1.58, "work_of_separation_J_per_m2": 0.36, "shortest_distance_across_A": 3.19, "interface_dipole_eV": -0.07, "alignment": "straddling (type I), with the lower conduction edge in MoSe₂ and the higher valence edge in MoSe₂"}, "standard_errors": {}, "definitions": {"valence_offset_eV": "The film's valence edge less the substrate's.", "conduction_offset_eV": "The film's conduction edge less the substrate's.", "work_of_separation_J_per_m2": "The energy to part the interface into two relaxed slabs, with the film still strained.", "shortest_distance_across_A": "The shortest distance between an atom of the substrate and one of the film.", "interface_dipole_eV": "How far joining raises the film's levels against the substrate's, from where a common vacuum level puts them."}, "search": ["the learned potential PET-MAD, with D3's dispersion, relaxed 32 placings of 2 pairs of endings, and has a work of separation of 0.41 J/m² for this one", "MoSe₂ ends, before relaxing and in one cell of its face, in Se, Mo at 1.7 Å", "MgGeN₂ ends, before relaxing and in one cell of its face, in MgGeN₂, MgGeN₂ at 1.8 Å"], "other_endings": ["in the same DFT with MgGeN₂ ending in another arrangement of the same planes, which ranks 0.19 J/m² behind: valence offset −1.08 eV, conduction offset +1.68 eV, dipole +0.03 eV and work of separation 0.37 J/m², with a bare ionisation energy of 6.51 eV for MgGeN₂ and Mg–Se nearest across (its joined cell's furthest atom, of Ge, moved 0.38 Å)"], "bonding": "shortest distance across 3.19 Å (N–Se, the film's atom first); contacts within 1.17 times their covalent radii and 0.7 Å of both atoms' shortest: none", "structure": {"cell_A": [[0.0, 5.733, 0.0], [-9.93, 0.0, 0.0], [0.0, 0.0, 57.6]], "symbols": "Se Mo Se Se Mo Se Se Mo Se Se Mo Se Se Mo Se Se Mo Se Se Mo Se Se Mo Se Se Mo Se Se Mo Se Se Mo Se Se Mo Se Se Mo Se Se Mo Se Se Mo Se Se Mo Se Se Mo Se Se Mo Se Se Mo Se Se Mo Se Se Mo Se Se Mo Se Se Mo Se Se Mo Se N Ge Mg N N Mg Ge N N Ge Mg N N Mg Ge N N Ge Mg N N Mg Ge N N Ge Mg N N Mg Ge N N Ge Mg N N Mg Ge N N Ge Mg N N Mg Ge N N Ge Mg N N Mg Ge N N Ge Mg N N Mg Ge N N Ge Mg N N Mg Ge N N Ge Mg N N Mg Ge N N Ge Mg N N Mg Ge N N Ge Mg N N Mg Ge N", "substrate_atoms": 72, "positions_from_the_learned_potential_A": [[-4.96, 0.96, 6.73], [-6.62, 1.91, 8.39], [-4.96, 0.95, 10.04], [-6.62, 1.91, 13.32], [-4.96, 0.96, 14.98], [-6.62, 1.91, 16.64], [-4.96, 0.96, 19.89], [-6.62, 1.91, 21.55], [-4.96, 0.96, 23.2], [-6.61, 1.92, 26.44], [-4.95, 0.95, 28.09], [-6.58, 1.91, 29.76], [-6.62, 3.82, 6.73], [-8.27, 4.78, 8.39], [-6.62, 3.82, 10.04], [-8.27, 4.78, 13.32], [-6.62, 3.82, 14.98], [-8.27, 4.78, 16.64], [-6.62, 3.82, 19.89], [-8.27, 4.78, 21.55], [-6.62, 3.82, 23.2], [-8.27, 4.8, 26.46], [-6.61, 3.82, 28.1], [-8.25, 4.8, 29.75], [-1.65, 0.96, 6.73], [-3.31, 1.91, 8.39], [-1.65, 0.95, 10.04], [-3.31, 1.91, 13.32], [-1.66, 0.96, 14.98], [-3.31, 1.91, 16.64], [-1.66, 0.96, 19.89], [-3.31, 1.91, 21.55], [-1.66, 0.96, 23.2], [-3.29, 1.91, 26.44], [-1.64, 0.99, 28.12], [-3.32, 1.91, 29.76], [-3.31, 3.82, 6.73], [-4.96, 4.78, 8.39], [-3.31, 3.82, 10.04], [-4.96, 4.78, 13.32], [-3.31, 3.82, 14.98], [-4.96, 4.78, 16.64], [-3.31, 3.82, 19.89], [-4.96, 4.78, 21.55], [-3.31, 3.82, 23.2], [-4.95, 4.77, 26.44], [-3.3, 3.82, 28.1], [-4.95, 4.76, 29.73], [-8.27, 0.96, 6.73], [-9.93, 1.91, 8.39], [-8.27, 0.95, 10.04], [0.0, 1.91, 13.32], [-8.27, 0.96, 14.98], [0.0, 1.91, 16.64], [-8.27, 0.96, 19.89], [0.0, 1.91, 21.55], [-8.27, 0.96, 23.2], [-9.92, 1.93, 26.47], [-8.26, 0.98, 28.12], [-9.91, 1.94, 29.79], [-9.93, 3.82, 6.73], [-1.65, 4.78, 8.39], [-9.93, 3.82, 10.04], [-1.66, 4.78, 13.32], [0.0, 3.82, 14.98], [-1.66, 4.78, 16.64], [0.0, 3.82, 19.89], [-1.66, 4.78, 21.55], [0.0, 3.82, 23.2], [-1.63, 4.8, 26.46], [-9.91, 3.84, 28.12], [-1.66, 4.8, 29.74], [-2.5, 0.5, 50.87], [-1.94, 2.09, 50.43], [-4.52, 0.47, 50.73], [-0.2, 2.43, 50.61], [-2.68, 3.19, 49.2], [-2.08, 5.14, 49.17], [-4.52, 3.24, 49.09], [-9.93, 5.07, 49.0], [-0.01, 2.2, 47.57], [-4.5, 0.37, 47.48], [-2.1, 2.3, 47.39], [-2.66, 0.3, 47.35], [-0.19, 5.34, 45.94], [-4.57, 3.34, 45.84], [-2.02, 5.27, 45.8], [-2.48, 3.43, 45.71], [-2.48, 0.56, 44.29], [-2.02, 2.4, 44.19], [-4.57, 0.47, 44.16], [-0.19, 2.47, 44.06], [-2.67, 3.18, 42.65], [-2.09, 5.18, 42.55], [-4.51, 3.25, 42.52], [-9.93, 5.09, 42.42], [-9.93, 2.22, 41.0], [-4.5, 0.38, 40.9], [-2.09, 2.31, 40.87], [-2.67, 0.31, 40.77], [-0.19, 5.34, 39.36], [-4.57, 3.34, 39.26], [-2.02, 5.27, 39.23], [-2.48, 3.43, 39.13], [-2.48, 0.56, 37.71], [-2.02, 2.4, 37.61], [-4.57, 0.47, 37.58], [-0.18, 2.46, 37.47], [-2.66, 3.17, 36.06], [-2.1, 5.16, 36.02], [-4.5, 3.23, 35.93], [-0.01, 5.07, 35.85], [-9.93, 2.2, 34.4], [-4.52, 0.38, 34.34], [-2.09, 2.27, 34.25], [-2.67, 0.32, 34.22], [-0.19, 5.26, 32.82], [-4.56, 3.31, 32.63], [-1.94, 4.94, 33.0], [-2.52, 3.36, 32.58], [-7.46, 0.5, 50.87], [-6.91, 2.09, 50.43], [-9.48, 0.47, 50.73], [-5.17, 2.43, 50.61], [-7.65, 3.19, 49.2], [-7.05, 5.14, 49.17], [-9.49, 3.24, 49.09], [-4.96, 5.07, 49.0], [-4.98, 2.2, 47.57], [-9.47, 0.37, 47.48], [-7.07, 2.3, 47.39], [-7.63, 0.3, 47.35], [-5.15, 5.34, 45.94], [-9.54, 3.34, 45.84], [-6.99, 5.27, 45.8], [-7.44, 3.43, 45.71], [-7.45, 0.56, 44.29], [-6.99, 2.4, 44.19], [-9.54, 0.47, 44.16], [-5.15, 2.47, 44.06], [-7.63, 3.18, 42.65], [-7.06, 5.18, 42.55], [-9.47, 3.25, 42.52], [-4.96, 5.09, 42.42], [-4.96, 2.22, 41.0], [-9.47, 0.38, 40.9], [-7.06, 2.31, 40.87], [-7.63, 0.31, 40.77], [-5.15, 5.34, 39.36], [-9.54, 3.34, 39.26], [-6.99, 5.27, 39.23], [-7.44, 3.43, 39.13], [-7.45, 0.56, 37.71], [-6.99, 2.4, 37.61], [-9.54, 0.47, 37.58], [-5.15, 2.47, 37.48], [-7.63, 3.16, 36.06], [-7.06, 5.16, 36.03], [-9.47, 3.23, 35.92], [-4.97, 5.07, 35.86], [-4.96, 2.2, 34.42], [-9.49, 0.36, 34.32], [-7.05, 2.27, 34.26], [-7.65, 0.32, 34.23], [-5.17, 5.3, 32.84], [-9.48, 3.28, 32.59], [-6.91, 4.96, 33.01], [-7.43, 3.36, 32.57]], "relaxed_positions_A": [[-4.96, 0.96, 6.73], [-6.62, 1.91, 8.39], [-4.96, 0.95, 10.04], [-6.62, 1.91, 13.32], [-4.96, 0.96, 14.98], [-6.62, 1.91, 16.64], [-4.96, 0.96, 19.89], [-6.62, 1.91, 21.55], [-4.96, 0.96, 23.2], [-6.61, 1.92, 26.41], [-4.95, 0.96, 28.06], [-6.59, 1.92, 29.73], [-6.62, 3.82, 6.73], [-8.27, 4.78, 8.39], [-6.62, 3.82, 10.04], [-8.27, 4.78, 13.32], [-6.62, 3.82, 14.98], [-8.27, 4.78, 16.64], [-6.62, 3.82, 19.89], [-8.27, 4.78, 21.55], [-6.62, 3.82, 23.2], [-8.27, 4.8, 26.42], [-6.61, 3.83, 28.07], [-8.25, 4.81, 29.73], [-1.65, 0.96, 6.73], [-3.31, 1.91, 8.39], [-1.65, 0.95, 10.04], [-3.31, 1.91, 13.32], [-1.66, 0.96, 14.98], [-3.31, 1.91, 16.64], [-1.66, 0.96, 19.89], [-3.31, 1.91, 21.55], [-1.66, 0.96, 23.2], [-3.29, 1.92, 26.42], [-1.65, 0.98, 28.09], [-3.32, 1.92, 29.74], [-3.31, 3.82, 6.73], [-4.96, 4.78, 8.39], [-3.31, 3.82, 10.04], [-4.96, 4.78, 13.32], [-3.31, 3.82, 14.98], [-4.96, 4.78, 16.64], [-3.31, 3.82, 19.89], [-4.96, 4.78, 21.55], [-3.31, 3.82, 23.2], [-4.95, 4.78, 26.41], [-3.3, 3.83, 28.07], [-4.95, 4.77, 29.72], [-8.27, 0.96, 6.73], [-9.93, 1.91, 8.39], [-8.27, 0.95, 10.04], [0.0, 1.91, 13.32], [-8.27, 0.96, 14.98], [0.0, 1.91, 16.64], [-8.27, 0.96, 19.89], [0.0, 1.91, 21.55], [-8.27, 0.96, 23.2], [-9.92, 1.94, 26.44], [-8.26, 0.98, 28.08], [-9.91, 1.94, 29.76], [-9.93, 3.82, 6.73], [-1.65, 4.78, 8.39], [-9.93, 3.82, 10.04], [-1.66, 4.78, 13.32], [0.0, 3.82, 14.98], [-1.66, 4.78, 16.64], [0.0, 3.82, 19.89], [-1.66, 4.78, 21.55], [0.0, 3.82, 23.2], [-1.64, 4.8, 26.43], [-9.92, 3.85, 28.09], [-1.66, 4.8, 29.72], [-2.5, 0.49, 50.89], [-1.94, 2.08, 50.45], [-4.52, 0.46, 50.75], [-0.2, 2.42, 50.63], [-2.68, 3.18, 49.22], [-2.09, 5.13, 49.19], [-4.53, 3.23, 49.12], [-9.93, 5.06, 49.02], [-0.01, 2.2, 47.6], [-4.5, 0.36, 47.5], [-2.1, 2.29, 47.42], [-2.66, 0.29, 47.38], [-0.19, 5.33, 45.96], [-4.58, 3.33, 45.86], [-2.03, 5.26, 45.83], [-2.48, 3.42, 45.73], [-2.48, 0.56, 44.31], [-2.03, 2.4, 44.21], [-4.58, 0.47, 44.18], [-0.19, 2.46, 44.08], [-2.67, 3.17, 42.67], [-2.09, 5.17, 42.57], [-4.51, 3.24, 42.54], [-9.93, 5.08, 42.44], [-9.93, 2.21, 41.02], [-4.51, 0.37, 40.92], [-2.09, 2.3, 40.89], [-2.67, 0.3, 40.79], [-0.19, 5.33, 39.38], [-4.58, 3.33, 39.28], [-2.03, 5.26, 39.25], [-2.48, 3.42, 39.15], [-2.48, 0.56, 37.73], [-2.03, 2.4, 37.63], [-4.58, 0.47, 37.6], [-0.18, 2.46, 37.49], [-2.66, 3.16, 36.08], [-2.1, 5.16, 36.04], [-4.5, 3.23, 35.95], [-0.01, 5.06, 35.87], [-9.93, 2.19, 34.42], [-4.52, 0.37, 34.36], [-2.09, 2.27, 34.26], [-2.67, 0.32, 34.24], [-0.2, 5.25, 32.83], [-4.56, 3.31, 32.68], [-1.95, 4.94, 33.0], [-2.53, 3.35, 32.58], [-7.47, 0.49, 50.89], [-6.91, 2.08, 50.45], [-9.48, 0.46, 50.75], [-5.17, 2.42, 50.63], [-7.65, 3.18, 49.22], [-7.05, 5.13, 49.19], [-9.49, 3.23, 49.12], [-4.97, 5.06, 49.02], [-4.98, 2.2, 47.6], [-9.47, 0.36, 47.5], [-7.07, 2.29, 47.42], [-7.63, 0.29, 47.38], [-5.16, 5.33, 45.96], [-9.54, 3.33, 45.86], [-6.99, 5.26, 45.83], [-7.45, 3.42, 45.73], [-7.45, 0.56, 44.31], [-6.99, 2.4, 44.21], [-9.54, 0.47, 44.18], [-5.16, 2.46, 44.08], [-7.64, 3.17, 42.67], [-7.06, 5.17, 42.57], [-9.47, 3.24, 42.54], [-4.96, 5.08, 42.44], [-4.96, 2.21, 41.02], [-9.47, 0.37, 40.92], [-7.06, 2.3, 40.89], [-7.64, 0.3, 40.79], [-5.16, 5.33, 39.38], [-9.54, 3.33, 39.28], [-6.99, 5.26, 39.25], [-7.45, 3.42, 39.15], [-7.45, 0.56, 37.73], [-6.99, 2.4, 37.63], [-9.54, 0.47, 37.6], [-5.15, 2.46, 37.5], [-7.63, 3.16, 36.08], [-7.07, 5.16, 36.04], [-9.47, 3.23, 35.94], [-4.97, 5.07, 35.88], [-4.97, 2.2, 34.44], [-9.49, 0.36, 34.34], [-7.05, 2.27, 34.28], [-7.65, 0.32, 34.24], [-5.17, 5.29, 32.86], [-9.48, 3.28, 32.64], [-6.91, 4.96, 33.01], [-7.44, 3.35, 32.58]], "largest_force_eV_per_A": 0.054}, "run_times": ["structure search with the learned potential PET-MAD and D3 (168 atoms): 393 s on 16 vCPUs (AMD EPYC).", "r²SCAN+rVV10 potentials and edges of a bulk crystal in our DFT code, 2 runs (6 to 16 atoms): 5 to 9 s each on 16 vCPUs (AMD EPYC).", "HSE06 band edges of a bulk crystal in our DFT code, 2 runs (6 to 16 atoms): 9 to 14 s each on 16 vCPUs (AMD EPYC).", "r²SCAN+rVV10 relaxation of a slab in our DFT code, 5 runs (72 to 168 atoms): 68 to 857 s each on 16 vCPUs (AMD EPYC, Intel Xeon).", "r²SCAN+rVV10 single point of a slab in our DFT code, 5 runs (72 to 168 atoms): 34 to 318 s each on 16 vCPUs (AMD EPYC, Intel Xeon)."]}